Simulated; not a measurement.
{"formula": "FeRh6Ir", "space_group": "Fm-3m", "property": "plasma frequency and Fermi velocity", "method": {"name": "r²SCAN", "program": "The DFT code and BoltzTraP2 26.3.1", "known_error": "In our tests on 28 metals, its plasma frequencies missed the measured ones by 13% in the median and were mostly too high, most of all in the magnets Fe and FeSn, at 1.7 and 2.6 times the measured."}, "notes": ["The sums over the Fermi surface are at 300 K, without spin–orbit coupling, averaged over magnetic domains. The plasma frequency is Drude's, unscreened. All electrons are taken to have one mean free path λ, which isn't calculated. Correlations that make electrons heavier are left out.", "These are the figures of the magnetic order that is given, and can change much with that order.", "The remaining notes are on the crystal's structure and ground state.", "r²SCAN can give a metal moments that are too large, or that the real one lacks, and can choose the wrong order."], "caution": "Some of these results are doubtful; see the notes after them.", "structure": {"cell": {"a": 7.59}, "sites": [["Fe", "4a", 0, 0, 0], ["Rh", "24d", 0, 0.25, 0.25], ["Ir", "4b", 0.5, 0.5, 0.5]], "relaxed_in": "r²SCAN", "starting_structure": "a guess, made by putting other elements into another crystal's structure, and relaxing or resizing it with learned potentials"}, "values": {"plasma_frequency_eV": 6.35, "rms_fermi_velocity_1e5_m_per_s": 4.73, "resistivity_times_mean_free_path_1e-16_ohm_m2": 6.38}, "ground_state": {"method": "r²SCAN", "program": "dft", "energy_above_hull_meV_per_atom": 0, "magnetic_order": "antiferromagnetic"}, "notes_on_the_results": {"notes": ["On their own k-mesh, these sums have 0.94 states per eV and atom at the Fermi level.", "A check of the slopes at some points suggests that the interpolation makes the plasma frequency about 3% too low.", "The remaining notes are on the crystal's structure and ground state.", "In its magnetic order, a distortion strains the crystal by up to 0.2%, which is averaged out in the structure that is given."]}, "run_times": {"this_property": ["r²SCAN single point with band energies, 66 runs (16 atoms, 392 k-points, spin-polarised): from 23 s (bands at 48 k-points) to 82 s (bands at 315 k-points) on 16 vCPUs (AMD EPYC), summing to 67 min.", "BoltzTraP2, band interpolation and Boltzmann transport, 5 runs (16 atoms, 34 bands): from 8 s (48 irreducible k-points) to 37 s (1,521 irreducible k-points) on 4 vCPUs (AMD EPYC), summing to 81 s.", "BoltzTraP2, band interpolation and Boltzmann transport, 2 runs (16 atoms, 34 bands): 2.0 min (4,212 irreducible k-points) and 13 min (11,340 irreducible k-points) on 32 vCPUs (AMD EPYC).", "Together these used 26 vCPU-hours."]}}